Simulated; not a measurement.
{"series": "Adsorption of compounds of Ti on β-Si₃N₄(0001) with 6.0 NH₂ and 6.0 NH per nm²", "what_changes": "the ligands", "about": "These values are gathered from the members' own records, and the series may have further members that aren't given here. A pair of members is compared in the methods that have both. The methods disagree on it if two put it in opposite orders, each by more than any stated margin, and it's otherwise too close to tell if one is within that margin. Signs are counted likewise. A percentage is null where the mean size is within the margin. Agreement between methods doesn't show that they're right.", "quantities": [{"quantity": "adsorption energy, in eV", "methods_and_checks": ["Plane-wave PAW DFT, with one adsorbate in a periodic slab's cell. A learned potential proposed the poses, r²SCAN+rVV10 relaxed the best, and the other functionals took its lowest structure, which they relaxed again on metals and left as it was elsewhere, so another form may be lower in them. Each value is for the lowest structure found in which the adsorbate stays whole, counted from the clean slab and the free adsorbate, and is negative for binding. A member that reacted in every start, or in effect in its lowest structure, is missing. Reactions weren't searched for and no barrier was calculated, so a member with no remark on a lower product may be only metastable too. Members can also differ in their cell, as each one's coverage shows, and unlike surfaces in their slab's thickness and in how fully they're ended."], "members": [{"member": "TiF4", "note": "0.7 per nm²; Ti bonded to the surface's N at 2.13 Å, hydrogen-bonded; its class is unchecked against measurements", "r²SCAN+rVV10": -1.26, "rev-vdW-DF2": -0.99, "RPBE-D3": -1.08, "HSE06-D3": -1.23, "ωB97M-V": -1.2}, {"member": "TiBr4", "note": "0.7 per nm²; Ti bonded to the surface's N at 1.85 Å, hydrogen-bonded, with 1 N–H bond of the slab opened; its class is unchecked against measurements", "r²SCAN+rVV10": -1.25, "rev-vdW-DF2": -1.03, "RPBE-D3": -1.16, "HSE06-D3": -1.66, "ωB97M-V": -1.34}, {"member": "TiI4", "note": "0.7 per nm²; Ti bonded to the surface's N at 1.92 Å, hydrogen-bonded, with 1 N–H bond of the slab opened; its class is unchecked against measurements", "r²SCAN+rVV10": -0.86, "rev-vdW-DF2": -0.61, "RPBE-D3": -0.77, "HSE06-D3": -1.4, "ωB97M-V": -1.11}, {"member": "Ti(OMe)4", "note": "0.7 per nm²; Ti bonded to the surface's N at 2.27 Å, hydrogen-bonded; counted from the monomer, though its vapour can be largely dimers; its class is unchecked against measurements", "r²SCAN+rVV10": -1.0, "rev-vdW-DF2": -0.76, "RPBE-D3": -0.96, "HSE06-D3": -1.01, "ωB97M-V": -1.0}, {"member": "Ti(NMe2)4", "note": "0.7 per nm²; hydrogen-bonded; its class is unchecked against measurements", "r²SCAN+rVV10": -0.88, "rev-vdW-DF2": -0.71, "RPBE-D3": -0.91, "HSE06-D3": -0.89, "ωB97M-V": -0.91}, {"member": "Ti(OiPr)4", "note": "0.7 per nm²; Ti bonded to the surface's N at 2.39 Å, hydrogen-bonded; its class is unchecked against measurements", "r²SCAN+rVV10": -1.14, "rev-vdW-DF2": -0.86, "RPBE-D3": -1.14, "HSE06-D3": -1.13, "ωB97M-V": -1.22}], "agreement": {"margin": 0.05, "all methods": {"on_each_member's_sign": {"agree": 6, "disagree": 0}, "on_each_pair's_order": {"agree": 7, "disagree": 5, "too_close_to_tell": 3}}, "rev-vdW-DF2 against r²SCAN+rVV10": {"on_each_member's_sign": {"agree": 6, "disagree": 0}, "on_each_pair's_order": {"agree": 12, "disagree": 0, "too_close_to_tell": 3}, "mean_difference": 0.238, "mean_absolute_difference_as_percent_of_the_mean_size": 22.4, "mean_absolute_difference_in_changes_between_members_as_percent_of_their_mean_size": 21.8}, "RPBE-D3 against r²SCAN+rVV10": {"on_each_member's_sign": {"agree": 6, "disagree": 0}, "on_each_pair's_order": {"agree": 10, "disagree": 1, "too_close_to_tell": 4}, "mean_difference": 0.0617, "mean_absolute_difference_as_percent_of_the_mean_size": 6.7, "mean_absolute_difference_in_changes_between_members_as_percent_of_their_mean_size": 42.2}, "HSE06-D3 against r²SCAN+rVV10": {"on_each_member's_sign": {"agree": 6, "disagree": 0}, "on_each_pair's_order": {"agree": 10, "disagree": 3, "too_close_to_tell": 2}, "mean_difference": -0.155, "mean_absolute_difference_as_percent_of_the_mean_size": 15.8, "mean_absolute_difference_in_changes_between_members_as_percent_of_their_mean_size": 126.5}, "ωB97M-V against r²SCAN+rVV10": {"on_each_member's_sign": {"agree": 6, "disagree": 0}, "on_each_pair's_order": {"agree": 11, "disagree": 1, "too_close_to_tell": 3}, "mean_difference": -0.065, "mean_absolute_difference_as_percent_of_the_mean_size": 8.0, "mean_absolute_difference_in_changes_between_members_as_percent_of_their_mean_size": 57.5}}}]}